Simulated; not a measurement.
{"series": "A free film of a compound in the phase polar orthorhombic (Pca2₁) with (111) faces, 3 layers of cations thick, at its crystal's own lattice, with 4 × (H2O taken up) on each face of the cell, with 1 × (H⁺ taken off on the polarisation's positive face and H⁺ added on its negative one) in the cell", "what_changes": "the compound", "about": "These values are gathered from the members' own records, and the series may have further members that aren't given here. A pair of members is compared in the methods that have both. The methods disagree on it if two put it in opposite orders, each by more than any stated margin, and it's otherwise too close to tell if one is within that margin. Signs are counted likewise. A percentage is null where the mean size is within the margin. Agreement between methods doesn't show that they're right.", "quantities": [{"quantity": "the mean surface energy of its two faces, against free H2O at 0 K, in J/m²", "methods_and_checks": ["Single points, in VASP unless another code is named, on r²SCAN+rVV10 structures that the learned potential PET-MAD searched, at 0 K with static nuclei. One-shot HSE06 is HSE06's energy and levels on r²SCAN+rVV10's orbitals, without self-consistency. It hasn't been checked against measurements. A search with twice the effort, from another seed, found a lower form, by over 0.02 J/m², in 3 of 34 films with an ending or moved ions that keep their phase. The largest gain was 0.09 J/m², or 8% of their mean surface energy. The records give the forms so found, but a film with no such start may have missed as much."], "members": [{"member": "HfO2", "note": "The first empty level of the film lies so near the vacuum's that it may be a state of the vacuum. Some of its molecules are on no cation, and its levels depend on how those are turned, so they aren't compared.", "r²SCAN+rVV10": -0.306, "r²SCAN": -0.34, "PBEsol": -0.421, "LDA": -0.753, "one-shot HSE06": -0.206, "HSE06": -0.213}, {"member": "ZrO2", "note": "Some of its molecules are on no cation, and its levels depend on how those are turned, so they aren't compared.", "r²SCAN+rVV10": -0.324, "r²SCAN": -0.341, "PBEsol": -0.401, "LDA": -0.735, "one-shot HSE06": -0.184, "HSE06": -0.191}, {"member": "Hf0.5Zr0.5O2", "note": "Some of its molecules are on no cation, and its levels depend on how those are turned, so they aren't compared.", "r²SCAN+rVV10": -0.305, "r²SCAN": -0.335, "PBEsol": -0.412, "LDA": -0.735, "one-shot HSE06": -0.2, "HSE06": -0.207}], "agreement": {"margin": 0.02, "all methods": {"on_each_member's_sign": {"agree": 3, "disagree": 0}, "on_each_pair's_order": {"agree": 0, "disagree": 0, "too_close_to_tell": 3}}, "r²SCAN against r²SCAN+rVV10": {"on_each_member's_sign": {"agree": 3, "disagree": 0}, "on_each_pair's_order": {"agree": 0, "disagree": 0, "too_close_to_tell": 3}, "mean_difference": -0.027, "mean_absolute_difference_as_percent_of_the_mean_size": 8.7, "mean_absolute_difference_in_changes_between_members_as_percent_of_their_mean_size": null}, "PBEsol against r²SCAN+rVV10": {"on_each_member's_sign": {"agree": 3, "disagree": 0}, "on_each_pair's_order": {"agree": 0, "disagree": 0, "too_close_to_tell": 3}, "mean_difference": -0.0997, "mean_absolute_difference_as_percent_of_the_mean_size": 32.0, "mean_absolute_difference_in_changes_between_members_as_percent_of_their_mean_size": null}, "LDA against r²SCAN+rVV10": {"on_each_member's_sign": {"agree": 3, "disagree": 0}, "on_each_pair's_order": {"agree": 0, "disagree": 0, "too_close_to_tell": 3}, "mean_difference": -0.429, "mean_absolute_difference_as_percent_of_the_mean_size": 137.8, "mean_absolute_difference_in_changes_between_members_as_percent_of_their_mean_size": null}, "one-shot HSE06 against r²SCAN+rVV10": {"on_each_member's_sign": {"agree": 3, "disagree": 0}, "on_each_pair's_order": {"agree": 0, "disagree": 0, "too_close_to_tell": 3}, "mean_difference": 0.115, "mean_absolute_difference_as_percent_of_the_mean_size": 36.9, "mean_absolute_difference_in_changes_between_members_as_percent_of_their_mean_size": null}, "HSE06 against r²SCAN+rVV10": {"on_each_member's_sign": {"agree": 3, "disagree": 0}, "on_each_pair's_order": {"agree": 0, "disagree": 0, "too_close_to_tell": 3}, "mean_difference": 0.108, "mean_absolute_difference_as_percent_of_the_mean_size": 34.7, "mean_absolute_difference_in_changes_between_members_as_percent_of_their_mean_size": null}}}, {"quantity": "the film's energy over the compound's usual crystal, against free H2O at 0 K, in meV per cation", "methods_and_checks": ["Single points, in VASP unless another code is named, on r²SCAN+rVV10 structures that the learned potential PET-MAD searched, at 0 K with static nuclei. One-shot HSE06 is HSE06's energy and levels on r²SCAN+rVV10's orbitals, without self-consistency. It hasn't been checked against measurements. A search with twice the effort, from another seed, found a lower form, by over 0.02 J/m², in 3 of 34 films with an ending or moved ions that keep their phase. The largest gain was 0.09 J/m², or 8% of their mean surface energy. The records give the forms so found, but a film with no such start may have missed as much."], "members": [{"member": "HfO2", "note": "The first empty level of the film lies so near the vacuum's that it may be a state of the vacuum. Some of its molecules are on no cation, and its levels depend on how those are turned, so they aren't compared.", "r²SCAN+rVV10": -98.1, "r²SCAN": -97.2, "PBEsol": -136.9, "LDA": -303.4, "one-shot HSE06": -24.5, "HSE06": -27.3}, {"member": "ZrO2", "note": "Some of its molecules are on no cation, and its levels depend on how those are turned, so they aren't compared.", "r²SCAN+rVV10": -119.3, "r²SCAN": -112.1, "PBEsol": -138.4, "LDA": -309.6, "one-shot HSE06": -25.2, "HSE06": -28.2}, {"member": "Hf0.5Zr0.5O2", "note": "Some of its molecules are on no cation, and its levels depend on how those are turned, so they aren't compared.", "r²SCAN+rVV10": -105.3, "r²SCAN": -103.8, "PBEsol": -139.3, "LDA": -303.6, "one-shot HSE06": -28.1, "HSE06": -31.2}], "agreement": {"margin": 3.0, "all methods": {"on_each_member's_sign": {"agree": 3, "disagree": 0}, "on_each_pair's_order": {"agree": 0, "disagree": 0, "too_close_to_tell": 3}}, "r²SCAN against r²SCAN+rVV10": {"on_each_member's_sign": {"agree": 3, "disagree": 0}, "on_each_pair's_order": {"agree": 3, "disagree": 0}, "mean_difference": 3.2, "mean_absolute_difference_as_percent_of_the_mean_size": 3.0, "mean_absolute_difference_in_changes_between_members_as_percent_of_their_mean_size": 29.7}, "PBEsol against r²SCAN+rVV10": {"on_each_member's_sign": {"agree": 3, "disagree": 0}, "on_each_pair's_order": {"agree": 0, "disagree": 0, "too_close_to_tell": 3}, "mean_difference": -30.6, "mean_absolute_difference_as_percent_of_the_mean_size": 28.5, "mean_absolute_difference_in_changes_between_members_as_percent_of_their_mean_size": 92.9}, "LDA against r²SCAN+rVV10": {"on_each_member's_sign": {"agree": 3, "disagree": 0}, "on_each_pair's_order": {"agree": 2, "disagree": 0, "too_close_to_tell": 1}, "mean_difference": -198.0, "mean_absolute_difference_as_percent_of_the_mean_size": 184.0, "mean_absolute_difference_in_changes_between_members_as_percent_of_their_mean_size": 70.8}, "one-shot HSE06 against r²SCAN+rVV10": {"on_each_member's_sign": {"agree": 3, "disagree": 0}, "on_each_pair's_order": {"agree": 1, "disagree": 0, "too_close_to_tell": 2}, "mean_difference": 81.6, "mean_absolute_difference_as_percent_of_the_mean_size": 75.9, "mean_absolute_difference_in_changes_between_members_as_percent_of_their_mean_size": 96.7}, "HSE06 against r²SCAN+rVV10": {"on_each_member's_sign": {"agree": 3, "disagree": 0}, "on_each_pair's_order": {"agree": 1, "disagree": 0, "too_close_to_tell": 2}, "mean_difference": 78.7, "mean_absolute_difference_as_percent_of_the_mean_size": 73.1, "mean_absolute_difference_in_changes_between_members_as_percent_of_their_mean_size": 95.8}}}, {"quantity": "the energy of the change from the bare film, against free H2O at 0 K, in eV for the whole cell", "methods_and_checks": ["Single points, in VASP unless another code is named, on r²SCAN+rVV10 structures that the learned potential PET-MAD searched, at 0 K with static nuclei. One-shot HSE06 is HSE06's energy and levels on r²SCAN+rVV10's orbitals, without self-consistency. It hasn't been checked against measurements. A search with twice the effort, from another seed, found a lower form, by over 0.02 J/m², in 3 of 34 films with an ending or moved ions that keep their phase. The largest gain was 0.09 J/m², or 8% of their mean surface energy. The records give the forms so found, but a film with no such start may have missed as much."], "members": [{"member": "HfO2", "note": "The first empty level of the film lies so near the vacuum's that it may be a state of the vacuum. Some of its molecules are on no cation, and its levels depend on how those are turned, so they aren't compared.", "r²SCAN+rVV10": -11.131, "r²SCAN": -9.91, "PBEsol": -9.907, "LDA": -13.13, "one-shot HSE06": -8.388, "HSE06": -8.401}, {"member": "ZrO2", "note": "Some of its molecules are on no cation, and its levels depend on how those are turned, so they aren't compared.", "r²SCAN+rVV10": -10.538, "r²SCAN": -9.327, "PBEsol": -9.327, "LDA": -12.542, "one-shot HSE06": -7.863, "HSE06": -7.895}, {"member": "Hf0.5Zr0.5O2", "note": "Some of its molecules are on no cation, and its levels depend on how those are turned, so they aren't compared.", "r²SCAN+rVV10": -10.753, "r²SCAN": -9.57, "PBEsol": -9.607, "LDA": -12.755, "one-shot HSE06": -8.141, "HSE06": -8.164}], "agreement": {"margin": 0.03, "all methods": {"on_each_member's_sign": {"agree": 3, "disagree": 0}, "on_each_pair's_order": {"agree": 3, "disagree": 0}}, "r²SCAN against r²SCAN+rVV10": {"on_each_member's_sign": {"agree": 3, "disagree": 0}, "on_each_pair's_order": {"agree": 3, "disagree": 0}, "mean_difference": 1.21, "mean_absolute_difference_as_percent_of_the_mean_size": 11.1, "mean_absolute_difference_in_changes_between_members_as_percent_of_their_mean_size": 6.4}, "PBEsol against r²SCAN+rVV10": {"on_each_member's_sign": {"agree": 3, "disagree": 0}, "on_each_pair's_order": {"agree": 3, "disagree": 0}, "mean_difference": 1.19, "mean_absolute_difference_as_percent_of_the_mean_size": 11.0, "mean_absolute_difference_in_changes_between_members_as_percent_of_their_mean_size": 13.2}, "LDA against r²SCAN+rVV10": {"on_each_member's_sign": {"agree": 3, "disagree": 0}, "on_each_pair's_order": {"agree": 3, "disagree": 0}, "mean_difference": -2.0, "mean_absolute_difference_as_percent_of_the_mean_size": 18.5, "mean_absolute_difference_in_changes_between_members_as_percent_of_their_mean_size": 0.8}, "one-shot HSE06 against r²SCAN+rVV10": {"on_each_member's_sign": {"agree": 3, "disagree": 0}, "on_each_pair's_order": {"agree": 3, "disagree": 0}, "mean_difference": 2.68, "mean_absolute_difference_as_percent_of_the_mean_size": 24.8, "mean_absolute_difference_in_changes_between_members_as_percent_of_their_mean_size": 22.1}, "HSE06 against r²SCAN+rVV10": {"on_each_member's_sign": {"agree": 3, "disagree": 0}, "on_each_pair's_order": {"agree": 3, "disagree": 0}, "mean_difference": 2.65, "mean_absolute_difference_as_percent_of_the_mean_size": 24.6, "mean_absolute_difference_in_changes_between_members_as_percent_of_their_mean_size": 23.8}}}, {"quantity": "the mean surface stress, in N/m", "methods_and_checks": ["Single points, in VASP unless another code is named, on r²SCAN+rVV10 structures that the learned potential PET-MAD searched, at 0 K with static nuclei. One-shot HSE06 is HSE06's energy and levels on r²SCAN+rVV10's orbitals, without self-consistency. It hasn't been checked against measurements. A search with twice the effort, from another seed, found a lower form, by over 0.02 J/m², in 3 of 34 films with an ending or moved ions that keep their phase. The largest gain was 0.09 J/m², or 8% of their mean surface energy. The records give the forms so found, but a film with no such start may have missed as much."], "members": [{"member": "HfO2", "note": "The first empty level of the film lies so near the vacuum's that it may be a state of the vacuum. Some of its molecules are on no cation, and its levels depend on how those are turned, so they aren't compared.", "r²SCAN+rVV10": 0.68}, {"member": "ZrO2", "note": "Some of its molecules are on no cation, and its levels depend on how those are turned, so they aren't compared.", "r²SCAN+rVV10": 0.87}, {"member": "Hf0.5Zr0.5O2", "note": "Some of its molecules are on no cation, and its levels depend on how those are turned, so they aren't compared.", "r²SCAN+rVV10": 0.82}]}, {"quantity": "the polar shift in the film's middle, as a percentage of the crystal's", "methods_and_checks": ["Single points, in VASP unless another code is named, on r²SCAN+rVV10 structures that the learned potential PET-MAD searched, at 0 K with static nuclei. One-shot HSE06 is HSE06's energy and levels on r²SCAN+rVV10's orbitals, without self-consistency. It hasn't been checked against measurements. A search with twice the effort, from another seed, found a lower form, by over 0.02 J/m², in 3 of 34 films with an ending or moved ions that keep their phase. The largest gain was 0.09 J/m², or 8% of their mean surface energy. The records give the forms so found, but a film with no such start may have missed as much. With hydrogen on the faces, the levels depend on which of several nearly tied arrangements is lowest. In 33 of our first 94 watered films with several forms, those within 0.1 eV of each other differed by over 0.5 eV in the vacuum's step, and by up to 1.9 eV, or 30% of an ionisation energy."], "members": [{"member": "HfO2", "note": "The first empty level of the film lies so near the vacuum's that it may be a state of the vacuum. Some of its molecules are on no cation, and its levels depend on how those are turned, so they aren't compared.", "r²SCAN+rVV10": 99.0}, {"member": "ZrO2", "note": "Some of its molecules are on no cation, and its levels depend on how those are turned, so they aren't compared.", "r²SCAN+rVV10": 112.0}, {"member": "Hf0.5Zr0.5O2", "note": "Some of its molecules are on no cation, and its levels depend on how those are turned, so they aren't compared.", "r²SCAN+rVV10": 100.0}]}]}